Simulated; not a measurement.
{"reaction": "IrCp + N2O → IrOCp + N2", "what": "Oxidation in the gas: N2O gives its O to the metal.", "abbreviations": {"Cp": "cyclopentadienyl, C5H5"}, "about": "One reaction of two uncharged molecules in the gas. The first is a precursor for atomic layer or chemical vapour deposition, a fragment of one or the product of its earlier exchanges, and the other a co-reactant, etchant, by-product or radical that it may meet. Such reactions run where doses overlap, and are only analogues of those on a surface. The reaction was listed by rule, so the same pair may react faster in another way, and its molecules may never have been made. Each is taken as a monomer, though some, such as BH3 and many of Al's, dimerise. Formulas show which atoms are joined, and no multiple bonds.", "method": {"program": "PySCF 2.15.1, in Gaussian basis sets with density fitting. Elements beyond Kr have scalar-relativistic core potentials, and lighter ones no relativity.", "search": "The learned potential OrbMol-v2 searched each molecule's shapes, conformers and spins. It sought the path from random guesses with the bonds half made, and by drawing the free molecules together, and followed each saddle down on both sides. Isomers of one complex are taken to interconvert freely.", "structures": "The lowest few forms of each molecule and the lowest path's saddles were relaxed in ωB97X-D3(BJ), in def2-TZVP with def2-SVP on C and H. So were that path's intermediates, and the reactants' complex and the deepest one where the potential binds them by over 34 kJ/mol, in one whole spin. That functional also gave the harmonic vibrations (by finite differences), the dipoles, the Mayer bond orders and the Hirshfeld charges, whose free atoms are spherical, spin-restricted Hartree–Fock ones.", "energies": "Single points on those structures in def2-TZVPD, with no counterpoise correction. ωB97M-V is the main method, and each molecule has the spin that is lowest in it. Open shells are unrestricted, and so is a singlet saddle, pair's complex or molecule with a partly filled d shell, where ωB97X-D3(BJ) finds that lower. Those states were tested for stability only in that functional, from which the others start. The d⁰ molecules of Cr, Ru and Os were tested too, unless a doubt says otherwise, but are taken as open shells only where all four functionals prefer that by 8 kJ/mol or more, since exact exchange favours it. Other singlet molecules are restricted and untested. r²SCAN has no exact exchange, and usually puts barriers too low. Spin–orbit coupling is left out, but for the levels of free O, OH and halogen atoms, which are from separate first-order PBE0 runs in our DFT code.", "CCSD(T)": "On restricted Hartree–Fock orbitals with a frozen core, in def2-TZVPP, plus MP2's change on going to def2-QZVPP. It isn't extrapolated to a complete basis. Transition metals' outer s and p shells, and the d shells of Ga to Br and In to I, are correlated in these valence bases with no counterpoise correction, which overbinds their saddles and complexes (by up to 26 kJ/mol, or 39%, in a few tests in MP2).", "thermal_terms": "Ideal gases at 1 bar, of rigid rotors with unscaled harmonic vibrations, each in one conformer. The entropy of modes under about 100 cm⁻¹ is damped by Grimme's formula. All the methods share these terms.", "rates": "Transition-state theory from the free reactants over each saddle, with Eckart's tunnelling. That is in series with their meeting, as hard spheres 5 Å across, and with the products' parting, by detailed balance with such a meeting (or for a single product, with its falling apart at kT/h). They're forward rates, in the limit of high pressure, with any complex in a steady state. An error of 10 kJ/mol changes one eightfold at 300 °C. The shared entropies' error can be tenfold too, and isn't in the spread."}, "known_errors": ["Against measurements on small molecules, ωB97M-V missed three of our five marks. Its reaction enthalpies are off by 7 kJ/mol on average (8%) in 27 cases with no transition metal, which passed, and by 20 (24%) in 14 with one, which missed. Its 16 rates of abstraction are off threefold on average, which passed. Its 12 other rates are off twentyfold, and their changes between like cases by 106%, which missed. The worst are its only two of transition metals: Ti(NMe2)4 with NH3 is ten million times too slow, for no known reason, and Fe(CO)4 with H2, which changes spin, 20,000 times too fast. Its 20 activation energies are off by 7 kJ/mol (42%), which missed. In that order CCSD(T), which lacks that Ti case, is off by 6%, 16%, elevenfold, eightfold and 21%. Four more cases have no calculated rate. Nearly all the rates are of silanes and germanes, and none is of Mo, W, Ru, Rh or Ir, nor of an exchange between centres, a silylation, an addition to an oxo or a transfer of O.", "In 47 random cases with a rate, most of them small, a separate search from other random starts gave one over ten times higher in 1 (2%), by 300,000 times, and over ten times lower in 2.", "DFT refines only the potential's lowest saddle for a stage, unless that fails. "], "molecules": {"IrCp": {"spin": "triplet", "other_spins_over_it_kJ_mol": {"singlet, as one determinant that mixes spins (⟨S²⟩ is 1.03 in ωB97M-V), so the pure spin's gap can be twice this": {"ωB97M-V": 25.5, "PW6B95-D3(BJ)": 26.3, "PBE0-D3(BJ)": 30.0, "r²SCAN-D4": 35.9}}, "charges_e": ["Ir +0.05"], "dipole_D": 0.71, "symmetry_number": 1}, "N2O": {"spin": "singlet", "reacting_bonds": ["N–O 1.18 Å, order 1.74"], "charges_e": ["N +0.22"], "dipole_D": 0.16, "symmetry_number": 1}, "IrOCp": {"spin": "singlet", "reacting_bonds": ["Ir–O 1.71 Å, order 2.10"], "charges_e": ["Ir +0.16"], "dipole_D": 5.44, "symmetry_number": 5}, "N2": {"spin": "singlet", "dipole_D": 0.0, "symmetry_number": 2}}, "reaction_enthalpy_at_298_K_kJ_mol": {"ωB97M-V": -475.3, "PW6B95-D3(BJ)": -466.4, "PBE0-D3(BJ)": -446.0, "r²SCAN-D4": -463.1, "CCSD(T)": -534.7, "range": "88.7 kJ/mol, 19% of their mean size", "signs": "agree"}, "of_which_zero_point_kJ_mol": 0.5, "reaction_entropy_at_298_K_J_mol_K": -39.9, "ωB97M-V_reaction_free_energy_at_1_bar_kJ_mol": {"100 °C": -460.5, "200 °C": -456.7, "300 °C": -453.0, "400 °C": -449.2}, "paths": [{"whole_spin": "singlet", "tries": 176, "path": "The lowest found. A lower one may exist.", "stages": [{"no_barrier": "On the potential the free reactants can fall together into the products' complex with no barrier. ωB97X-D3(BJ) single points at 17 places on that approach, from +44 to -405 kJ/mol over those molecules in their lowest spins, show none over 4 kJ/mol, though one between two of them wouldn't show, and that functional and basis tend to bind more than ωB97M-V does."}]}, {"whole_spin": "triplet", "tries": 728, "path": "The lowest found. A lower one may exist.", "stages": [{"imaginary_mode_cm-1": "513i", "enthalpy_over_the_free_reactants_at_298_K_kJ_mol": {"ωB97M-V": -124.8, "PW6B95-D3(BJ)": -119.9, "PBE0-D3(BJ)": -117.1, "r²SCAN-D4": -139.3, "CCSD(T)": -139.1, "range": "22.2 kJ/mol, 17% of their mean size", "signs": "agree"}, "of_which_zero_point_kJ_mol": -3.5, "entropy_at_298_K_J_mol_K": -160.9, "parting": ["N–O 1.52 Å, order 0.80"], "forming": ["Ir–O 1.98 Å, order 0.75"], "other_bonds_between_the_two": ["Ir–N 2.16 Å, order 0.49", "Ir–N 2.49 Å, order 0.13"], "charge_on_the_first_reactants_atoms_e": 0.27, "spin_on_them": 1.06, "structure_Å": "Ir 0.00 0.00 0.00; C 1.39 0.03 1.70; H 2.46 0.22 1.60; C 0.38 1.04 1.90; H 0.56 2.11 1.97; C -0.89 0.39 1.99; H -1.85 0.88 2.15; C -0.66 -1.01 1.78; H -1.43 -1.78 1.77; C 0.76 -1.24 1.68; H 1.24 -2.21 1.56; N 0.69 0.97 -1.81; N -0.07 0.39 -2.45; O -0.94 -0.58 -1.65"}], "lowest_complexes_found": [{"what": "the products' complex", "enthalpy_over_the_free_reactants_at_298_K_kJ_mol": {"ωB97M-V": -353.7, "PW6B95-D3(BJ)": -353.9, "PBE0-D3(BJ)": -347.3, "r²SCAN-D4": -372.0, "range": "24.7 kJ/mol, 7% of their mean size", "signs": "agree"}, "entropy_at_298_K_J_mol_K": -154.9, "parting": ["N–O 3.57 Å, order 0.02"], "forming": ["Ir–O 1.82 Å, order 1.44"], "other_bonds_between_the_two": ["Ir–N 1.98 Å, order 0.67", "Ir–N 3.08 Å, order 0.13"], "charge_on_the_first_reactants_atoms_e": 0.23, "spin_on_them": 1.0}, {"what": "the reactants' complex", "enthalpy_over_the_free_reactants_at_298_K_kJ_mol": {"ωB97M-V": -106.1, "PW6B95-D3(BJ)": -131.5, "PBE0-D3(BJ)": -143.2, "r²SCAN-D4": -163.4, "range": "57.3 kJ/mol, 42% of their mean size", "signs": "agree"}, "entropy_at_298_K_J_mol_K": -148.3, "parting": ["N–O 1.21 Å, order 1.68"], "forming": ["Ir–O 4.10 Å, order 0.08"], "other_bonds_between_the_two": ["Ir–N 1.84 Å, order 1.29", "Ir–N 3.02 Å, order 0.14"], "charge_on_the_first_reactants_atoms_e": 0.21, "spin_on_them": 1.0}]}], "rates": {"whole_spin": "singlet", "no_saddle": "The methods enter only by the reaction's free energy, so their agreement says nothing of the rate's error.", "°C": [100, 200, 300, 400], "log10_rate_constant_cm3_per_molecule_and_s": {"hard spheres": [-9.4, -9.4, -9.4, -9.3]}, "ωB97M-V_log10_chance_per_collision": [0.0, 0.0, 0.0, 0.0], "ωB97M-V_limited_at_300_°C_by": "the reactants' meeting, so this is only a ceiling, and the need to line up can make the real rate far lower"}, "doubts": ["An open 5d shell has strong spin–orbit coupling, which is left out, and can move these energies by tens of kJ/mol.", "Some of these results are doubtful; see the notes after them."], "notes_on_the_results": {"doubts": ["The rate is the singlet path's, which the reactants in their lowest spins can reach only by a change of spin. That crossing wasn't calculated, and can make it far slower."]}, "run_times": ["search over shapes, conformers and spins, with the learned potential OrbMol-v2, 4 runs (2 to 12 atoms): 12 to 50 s each on 4 vCPUs (AMD EPYC, Intel Xeon).", "ωB97X-D3(BJ) relaxations and vibrations, and single points in four functionals, in PySCF, 2 runs (11 to 12 atoms): 372 to 1,081 s each on 8 vCPUs (AMD EPYC, Intel Xeon).", "ωB97X-D3(BJ) relaxations and vibrations, and single points in four functionals, in PySCF, 2 runs (2 to 3 atoms): 9 to 39 s each on 4 vCPUs (AMD EPYC).", "search for a reaction's path, with the learned potential OrbMol-v2, 4 runs (14 atoms): 513 to 925 s each on 16 vCPUs (AMD EPYC).", "ωB97X-D3(BJ) single points along a path, in PySCF (14 atoms): 1,108 s on 8 vCPUs (Intel Xeon).", "ωB97X-D3(BJ) saddle search and vibrations, and single points in four functionals, in PySCF (14 atoms): 3,414 s on 8 vCPUs (Intel Xeon).", "ωB97X-D3(BJ) relaxation of a complex, its vibrations, and single points in four functionals, in PySCF, 2 runs (14 atoms): 1,925 to 2,182 s each on 8 vCPUs (AMD EPYC).", "CCSD(T) in a triple-zeta basis, and MP2 in that and a quadruple-zeta one, in PySCF (14 atoms): 22,078 s on 32 vCPUs (Intel Xeon).", "CCSD(T) in a triple-zeta basis, and MP2 in that and a quadruple-zeta one, in PySCF, 2 runs (11 to 12 atoms): 2,236 to 4,381 s each on 16 vCPUs (AMD EPYC, Intel Xeon).", "CCSD(T) in a triple-zeta basis, and MP2 in that and a quadruple-zeta one, in PySCF, 2 runs (2 to 3 atoms): 11 to 19 s each on 4 vCPUs (AMD EPYC)."]}